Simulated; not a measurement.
{"material": "I4/mmm Bi₂O₂Se(101) on P-3m1 MgAl₂C₂(0001)", "family": "junctions of semiconductors and insulators", "design": {"substrate": "MgAl2C2", "film": "Bi2O2Se", "fit": 1}, "method": "One abrupt interface between two stoichiometric slabs in vacuum, at 0 K, with the film strained to the substrate. Indices are on the axes of each space group's standard setting. Each crystal was relaxed beforehand in r²SCAN+rVV10 in VASP. The learned potential PET-MAD ranked its faces and endings, and with D3 chose the arrangement, and but for magnetic metals and some other magnets set the film's thinning and inner displacements and each slab's far face, which DFT holds as they are. r²SCAN+rVV10 in our DFT code (PAW, 480 eV, dipole correction) relaxed up to 6 Å on each side of the interface, and the same atoms of each slab alone, for up to three pairs of endings. The values are those of the pair with the highest work of separation less the cost of its two cuts, which is the potential's less what the bare slabs gain in DFT. Band edges are those of the unstrained bulk crystals in HSE06, plus any spin–orbit shift, lined up by the atoms' potentials in each slab's middle, and followed to the interface along any field there. The spin–orbit shifts of Bi₂O₂Se are HSE06's own, on that build. They're how far the whole zone's edges move, against the mean potential, when the coupling is turned on.", "check_against_measurements": {"summary": "The valence offsets were compared with published measurements on 103 pairs, whatever face was measured, and the conduction offsets on 40, many of them derived from measured gaps. They were 0.91 and 0.93 eV off (root mean square). Half of the valence offsets were within 0.38 eV, but 19 missed by over 1 eV, and the worst by 3.9 eV. Sorted afterwards, those with a face that is said to be made neutral by a partly filled plane, or with a warning of a field, did no better than predicting no change, and those with a gap of over 6 eV were about 1.2 eV off. The work and the dipole are unchecked. About a fifth of the library was added after this comparison: most of its magnets, ordered alloys and semimetals, every crystal of over 24 atoms, and those with Pr, Nd or a noble gas.", "properties": {"valence offset": {"bar": "missed, with a mean error in a change of 0.92 eV, against a bar of 0.35 and 1.76 for predicting no change", "least_change_taken_as_resolved": "0.95 eV"}, "conduction offset": {"bar": "missed, with a mean error in a change of 0.70 eV, against a bar of 0.35 and 1.42 for predicting no change", "least_change_taken_as_resolved": "0.95 eV"}}}, "known_limit": "Our DFT code often warns that a k-mesh, which is shifted off Γ, lacks the crystal's symmetry. For 107 bulk crystals with that warning, the HSE06 gaps were within 0.1 eV of VASP's. Its effect on the slabs is untested.", "warnings": ["Nothing tests how far the two crystals would react in time, or whether this interface could be grown. Other faces, endings or oxygen contents can give very different values."], "caution": "Some of these results are doubtful; see the notes after them.", "substrate": {"formula": "MgAl2C2", "space_group": "P-3m1", "lattice_lengths_A": [3.366, 3.366, 5.76], "face": "(0001)", "cells_in_the_ending": 1, "outer_planes_before_relaxing": "Al, C at 0.5 Å, Mg at 2.0 Å", "on_the_relaxed_bare_face": "each element's outermost atom lies at a depth of 0.0 Å for Al, 0.4 Å for C and 2.0 Å for Mg", "hse06_gap_eV": 2.5, "r2scan_rvv10_gap_without_spin_orbit_coupling_eV": 2.13, "spin_orbit_coupling_included": false, "bare_ionisation_energy_eV": 4.26, "bare_electron_affinity_eV": 1.76}, "film": {"formula": "Bi2O2Se", "space_group": "I4/mmm", "lattice_lengths_A": [3.884, 3.884, 12.224], "face": "(101)", "cells_in_the_ending": 1, "outer_planes_before_relaxing": "Bi, O at 0.4 Å, Se at 1.3 Å, O at 2.2 Å", "on_the_relaxed_bare_face": "each element's outermost atom lies at a depth of 0.0 Å for Bi, 0.2 Å for O and 1.1 Å for Se", "note": "The lattice lengths are the unstrained crystal's, and the bare levels the strained film's.", "hse06_gap_eV": 0.86, "r2scan_rvv10_gap_without_spin_orbit_coupling_eV": 0.85, "spin_orbit_coupling_included": true, "bare_ionisation_energy_eV": 4.93, "bare_electron_affinity_eV": 4.07}, "fit": "3 cells of Bi₂O₂Se(101) on 8 of MgAl₂C₂(0001), with [13-1] along [5-4-10], in 78.5 Å² and 250 atoms; the film is strained by +5.0% and +0.1% in the plane and −1.6% along its normal", "values": {"valence_offset_eV": null, "conduction_offset_eV": null, "work_of_separation_J_per_m2": 0.8, "shortest_distance_across_A": 1.85, "interface_dipole_eV": null, "alignment": null}, "standard_errors": {"valence_offset_eV": null, "conduction_offset_eV": null, "interface_dipole_eV": null}, "definitions": {"valence_offset_eV": "The film's valence edge less the substrate's.", "conduction_offset_eV": "The film's conduction edge less the substrate's.", "work_of_separation_J_per_m2": "The energy to part the interface into two relaxed slabs, with the film still strained.", "shortest_distance_across_A": "The shortest distance between an atom of the substrate and one of the film.", "interface_dipole_eV": "How far joining raises the film's levels against the substrate's, from where a common vacuum level puts them.", "standard_errors": "Rough allowances for tied endings, a field in a slab, charge in r²SCAN's bands or a semimetal's gap on the k-mesh. They aren't statistical, and leave out the method's own error."}, "search": ["the learned potential PET-MAD, with D3's dispersion, relaxed 32 placings, and has a work of separation of 1.05 J/m² for this one", "MgAl₂C₂ ends, before relaxing and in one cell of its face, in Al, C at 0.5 Å, Mg at 2.0 Å", "Bi₂O₂Se ends, before relaxing and in one cell of its face, in Bi, O at 0.4 Å, Se at 1.3 Å, O at 2.2 Å"], "other_endings": [], "bonding": "shortest distance across 1.85 Å (O–Al, the film's atom first); contacts within 1.17 times their covalent radii and 0.7 Å of both atoms' shortest: O–Al 3.8 per nm² at 1.85–1.89 Å, Bi–C 1.3 per nm² at 2.42 Å, Se–Al 1.3 per nm² at 2.67 Å, Bi–Al 3.8 per nm² at 2.75–3.01 Å", "structure": {"cell_A": [[-1.683, 8.746, 0.0], [-8.416, -2.915, 0.0], [0.0, 0.0, 57.6]], "symbols": "Al C Mg C Al Al C Mg C Al Al C Mg C Al Al C Mg C Al Al C Mg C Al Al C Mg C Al Al C Mg C Al Al C Mg C Al Al C Mg C Al Al C Mg C Al Al C Mg C Al Al C Mg C Al Al C Mg C Al Al C Mg C Al Al C Mg C Al Al C Mg C Al Al C Mg C Al Al C Mg C Al Al C Mg C Al Al C Mg C Al Al C Mg C Al Al C Mg C Al Al C Mg C Al Al C Mg C Al Al C Mg C Al Al C Mg C Al Al C Mg C Al Al C Mg C Al Al C Mg C Al Al C Mg C Al Al C Mg C Al Al C Mg C Al Bi O Se O Bi Bi O Se O Bi Bi O Se O Bi Bi O Se O Bi Bi O Se O Bi Bi O Se O Bi Bi O Se O Bi Bi O Se O Bi Bi O Se O Bi Bi O Se O Bi Bi O Se O Bi Bi O Se O Bi Bi O Se O Bi Bi O Se O Bi Bi O Se O Bi Bi O Se O Bi Bi O Se O Bi Bi O Se O Bi", "substrate_atoms": 160, "positions_from_the_learned_potential_A": [[-5.05, 0.98, 6.69], [-6.73, 1.95, 7.12], [-6.73, 0.0, 8.7], [-5.05, 0.97, 10.26], [-6.73, 1.94, 10.72], [-5.05, 0.97, 12.45], [-6.73, 1.94, 12.92], [-6.73, 0.0, 14.47], [-5.05, 0.97, 16.02], [-6.73, 1.94, 16.49], [-5.05, 0.97, 18.21], [-6.73, 1.94, 18.68], [-6.73, 0.0, 20.23], [-5.05, 0.97, 21.78], [-6.73, 1.94, 22.25], [-5.06, 0.96, 23.99], [-6.73, 1.93, 24.42], [-6.8, 0.02, 26.06], [-5.01, 0.95, 27.61], [-6.71, 2.03, 28.09], [-6.73, 3.89, 6.69], [-8.42, 4.86, 7.12], [-8.41, 2.92, 8.7], [-6.73, 3.89, 10.26], [-8.42, 4.86, 10.72], [-6.73, 3.89, 12.45], [-8.42, 4.86, 12.92], [-8.42, 2.92, 14.47], [-6.73, 3.89, 16.02], [-8.42, 4.86, 16.49], [-6.73, 3.89, 18.21], [-8.42, 4.86, 18.68], [-8.42, 2.92, 20.23], [-6.73, 3.89, 21.78], [-8.42, 4.86, 22.25], [-6.72, 3.88, 24.0], [-8.41, 4.87, 24.41], [-8.38, 2.98, 26.07], [-6.79, 3.91, 27.43], [-8.45, 4.9, 28.25], [-1.68, 0.98, 6.69], [-3.37, 1.95, 7.12], [-3.37, 0.0, 8.7], [-1.68, 0.97, 10.26], [-3.37, 1.94, 10.72], [-1.68, 0.97, 12.45], [-3.37, 1.94, 12.92], [-3.37, 0.0, 14.47], [-1.68, 0.97, 16.02], [-3.37, 1.94, 16.49], [-1.68, 0.97, 18.21], [-3.37, 1.94, 18.68], [-3.37, 0.0, 20.23], [-1.68, 0.97, 21.78], [-3.37, 1.94, 22.25], [-1.67, 0.96, 23.99], [-3.37, 1.93, 24.43], [-3.33, 0.11, 26.04], [-1.62, 1.0, 27.49], [-3.25, 1.91, 28.27], [-3.37, 3.89, 6.69], [-5.05, 4.86, 7.12], [-5.05, 2.92, 8.7], [-3.37, 3.89, 10.26], [-5.05, 4.86, 10.72], [-3.37, 3.89, 12.45], [-5.05, 4.86, 12.92], [-5.05, 2.92, 14.47], [-3.37, 3.89, 16.02], [-5.05, 4.86, 16.49], [-3.37, 3.89, 18.21], [-5.05, 4.86, 18.68], [-5.05, 2.92, 20.23], [-3.37, 3.89, 21.78], [-5.05, 4.86, 22.25], [-3.36, 3.88, 24.0], [-5.04, 4.86, 24.41], [-5.01, 2.85, 26.04], [-3.36, 3.84, 27.52], [-5.1, 4.75, 27.95], [-5.05, 6.81, 6.69], [-5.05, -0.97, 7.12], [-6.73, 5.83, 8.7], [-5.05, 6.8, 10.26], [-5.05, -0.97, 10.72], [-5.05, 6.8, 12.45], [-5.05, -0.97, 12.92], [-6.73, 5.83, 14.47], [-5.05, 6.8, 16.02], [-5.05, -0.97, 16.49], [-5.05, 6.8, 18.21], [-5.05, -0.97, 18.68], [-6.73, 5.83, 20.23], [-5.05, 6.8, 21.78], [-5.05, -0.97, 22.25], [-5.06, 6.81, 24.01], [-5.05, -0.97, 24.42], [-6.85, 5.73, 26.02], [-5.02, 6.79, 27.51], [-5.05, -1.03, 27.87], [-6.73, -1.94, 6.69], [-8.42, -0.97, 7.12], [-8.41, -2.91, 8.7], [-6.73, -1.94, 10.26], [-8.42, -0.97, 10.72], [-6.73, -1.94, 12.45], [-8.42, -0.97, 12.92], [0.0, 0.0, 14.47], [-6.73, -1.94, 16.02], [-8.42, -0.97, 16.49], [-6.73, -1.94, 18.21], [-8.42, -0.97, 18.68], [0.0, 0.0, 20.23], [-6.73, -1.94, 21.78], [-8.42, -0.97, 22.25], [-6.73, -1.93, 23.99], [-8.41, -0.97, 24.41], [-8.36, -2.84, 26.07], [-6.74, -1.94, 27.53], [-8.39, -0.95, 28.19], [-8.42, 0.98, 6.69], [-1.68, 4.86, 7.12], [-1.68, 2.92, 8.7], [-8.41, 0.97, 10.26], [-1.68, 4.86, 10.72], [-8.42, 0.97, 12.45], [-1.68, 4.86, 12.92], [-1.68, 2.92, 14.47], [-8.42, 0.97, 16.02], [-1.68, 4.86, 16.49], [-8.42, 0.97, 18.21], [-1.68, 4.86, 18.68], [-1.68, 2.92, 20.23], [-8.42, 0.97, 21.78], [-1.68, 4.86, 22.25], [-8.42, 0.98, 24.01], [-1.69, 4.86, 24.41], [-1.66, 2.83, 26.07], [-8.4, 0.99, 27.54], [-1.7, 4.83, 27.88], [-1.68, 6.81, 6.69], [-3.37, 7.78, 7.12], [-3.37, 5.83, 8.7], [-1.68, 6.8, 10.26], [-3.37, 7.77, 10.72], [-1.68, 6.8, 12.45], [-3.37, 7.77, 12.92], [-3.37, 5.83, 14.47], [-1.68, 6.8, 16.02], [-3.37, 7.77, 16.49], [-1.68, 6.8, 18.21], [-3.37, 7.77, 18.68], [-3.37, 5.83, 20.23], [-1.68, 6.8, 21.78], [-3.37, 7.77, 22.25], [-1.68, 6.81, 24.01], [-3.37, 7.77, 24.42], [-3.38, 5.84, 26.0], [-1.69, 6.78, 27.49], [-3.3, 7.84, 27.96], [-6.96, 5.51, 50.91], [-9.17, 5.34, 50.71], [-9.19, 1.28, 49.81], [-7.3, 4.7, 48.92], [-9.59, 4.66, 48.68], [-6.39, 6.31, 47.43], [-8.72, 6.12, 47.11], [-8.59, 2.48, 46.2], [-6.76, 5.64, 45.28], [-9.05, 5.55, 44.86], [-2.48, 5.29, 43.89], [-6.45, -1.59, 43.48], [-7.97, 3.54, 42.55], [-6.14, 6.71, 41.64], [-6.75, -2.12, 41.22], [-1.86, 6.36, 40.24], [-9.2, 1.42, 39.83], [-7.35, 4.61, 38.91], [-2.16, 5.84, 37.99], [-6.13, -1.06, 37.58], [-9.66, 4.52, 36.6], [-8.58, 2.49, 36.19], [-6.78, 5.51, 35.18], [-1.54, 6.87, 34.39], [-8.97, 2.01, 34.04], [-9.12, 5.64, 32.12], [-8.02, 3.32, 32.4], [-6.2, 6.68, 31.81], [-8.7, 4.71, 30.08], [-8.62, 2.55, 30.51], [-8.64, -1.29, 50.91], [-2.44, 1.46, 50.71], [-4.14, 6.14, 49.81], [-0.57, 0.81, 48.92], [-2.86, 0.78, 48.68], [-8.07, -0.5, 47.43], [-1.99, 2.23, 47.11], [-3.54, 7.33, 46.2], [-8.44, -1.16, 45.28], [-2.32, 1.66, 44.86], [-5.84, 7.24, 43.89], [-1.4, 3.27, 43.48], [-1.24, -0.34, 42.55], [-7.82, -0.09, 41.64], [-1.7, 2.73, 41.22], [-3.54, -0.44, 40.24], [-4.15, 6.28, 39.83], [-0.62, 0.73, 38.91], [-3.84, -0.96, 37.99], [-1.08, 3.8, 37.58], [-2.93, 0.63, 36.6], [-3.53, 7.35, 36.19], [-8.36, -1.04, 35.22], [-3.25, 0.12, 34.37], [-3.71, 7.02, 33.89], [-2.38, 1.69, 32.17], [-1.24, -0.38, 32.31], [-8.25, -0.72, 30.77], [-3.3, 1.6, 30.09], [-4.23, 6.2, 30.02], [-3.6, 3.57, 50.91], [-5.8, 3.4, 50.71], [-5.82, -0.67, 49.81], [-3.93, 2.75, 48.92], [-6.22, 2.72, 48.68], [-3.02, 4.36, 47.43], [-5.35, 4.18, 47.11], [-5.22, 0.53, 46.2], [-3.39, 3.7, 45.28], [-5.68, 3.61, 44.86], [-7.53, 0.44, 43.89], [-4.76, 5.21, 43.48], [-4.6, 1.6, 42.55], [-2.77, 4.77, 41.64], [-5.06, 4.68, 41.22], [-6.91, 1.5, 40.24], [-5.83, -0.52, 39.83], [-3.99, 2.67, 38.91], [-7.2, 0.98, 37.99], [-4.45, 5.75, 37.58], [-6.29, 2.57, 36.6], [-5.21, 0.55, 36.19], [-3.52, 3.61, 35.22], [-6.56, 2.07, 34.38], [-5.44, 0.03, 34.03], [-5.63, 3.75, 33.26], [-4.77, 1.49, 32.38], [-2.73, 4.62, 31.92], [-6.53, 2.26, 29.9], [-5.22, 0.62, 30.41]], "relaxed_positions_A": [[-5.05, 0.98, 6.69], [-6.73, 1.95, 7.12], [-6.73, 0.0, 8.7], [-5.05, 0.97, 10.26], [-6.73, 1.94, 10.72], [-5.05, 0.97, 12.45], [-6.73, 1.94, 12.92], [-6.73, 0.0, 14.47], [-5.05, 0.97, 16.02], [-6.73, 1.94, 16.49], [-5.05, 0.97, 18.21], [-6.73, 1.94, 18.68], [-6.73, 0.0, 20.23], [-5.05, 0.97, 21.78], [-6.73, 1.94, 22.25], [-5.07, 0.97, 23.97], [-6.73, 1.94, 24.45], [-6.78, 0.01, 26.06], [-5.01, 0.9, 27.72], [-6.7, 2.05, 28.09], [-6.73, 3.89, 6.69], [-8.42, 4.86, 7.12], [-8.41, 2.92, 8.7], [-6.73, 3.89, 10.26], [-8.42, 4.86, 10.72], [-6.73, 3.89, 12.45], [-8.42, 4.86, 12.92], [-8.42, 2.92, 14.47], [-6.73, 3.89, 16.02], [-8.42, 4.86, 16.49], [-6.73, 3.89, 18.21], [-8.42, 4.86, 18.68], [-8.42, 2.92, 20.23], [-6.73, 3.89, 21.78], [-8.42, 4.86, 22.25], [-6.73, 3.87, 23.98], [-8.41, 4.87, 24.42], [-8.38, 2.95, 26.08], [-6.77, 3.94, 27.46], [-8.47, 4.89, 28.24], [-1.68, 0.98, 6.69], [-3.37, 1.95, 7.12], [-3.37, 0.0, 8.7], [-1.68, 0.97, 10.26], [-3.37, 1.94, 10.72], [-1.68, 0.97, 12.45], [-3.37, 1.94, 12.92], [-3.37, 0.0, 14.47], [-1.68, 0.97, 16.02], [-3.37, 1.94, 16.49], [-1.68, 0.97, 18.21], [-3.37, 1.94, 18.68], [-3.37, 0.0, 20.23], [-1.68, 0.97, 21.78], [-3.37, 1.94, 22.25], [-1.67, 0.96, 23.97], [-3.37, 1.93, 24.44], [-3.36, 0.19, 25.98], [-1.63, 0.98, 27.47], [-3.25, 1.87, 28.3], [-3.37, 3.89, 6.69], [-5.05, 4.86, 7.12], [-5.05, 2.92, 8.7], [-3.37, 3.89, 10.26], [-5.05, 4.86, 10.72], [-3.37, 3.89, 12.45], [-5.05, 4.86, 12.92], [-5.05, 2.92, 14.47], [-3.37, 3.89, 16.02], [-5.05, 4.86, 16.49], [-3.37, 3.89, 18.21], [-5.05, 4.86, 18.68], [-5.05, 2.92, 20.23], [-3.37, 3.89, 21.78], [-5.05, 4.86, 22.25], [-3.36, 3.87, 23.97], [-5.04, 4.86, 24.45], [-5.0, 2.91, 26.02], [-3.38, 3.78, 27.55], [-5.06, 4.73, 28.01], [-5.05, 6.81, 6.69], [-5.05, -0.97, 7.12], [-6.73, 5.83, 8.7], [-5.05, 6.8, 10.26], [-5.05, -0.97, 10.72], [-5.05, 6.8, 12.45], [-5.05, -0.97, 12.92], [-6.73, 5.83, 14.47], [-5.05, 6.8, 16.02], [-5.05, -0.97, 16.49], [-5.05, 6.8, 18.21], [-5.05, -0.97, 18.68], [-6.73, 5.83, 20.23], [-5.05, 6.8, 21.78], [-5.05, -0.97, 22.25], [-5.06, 6.81, 24.02], [-5.05, -0.96, 24.47], [-6.91, 5.68, 26.0], [-4.98, 6.74, 27.98], [-5.07, -1.08, 27.95], [-6.73, -1.94, 6.69], [-8.42, -0.97, 7.12], [-8.41, -2.91, 8.7], [-6.73, -1.94, 10.26], [-8.42, -0.97, 10.72], [-6.73, -1.94, 12.45], [-8.42, -0.97, 12.92], [0.0, 0.0, 14.47], [-6.73, -1.94, 16.02], [-8.42, -0.97, 16.49], [-6.73, -1.94, 18.21], [-8.42, -0.97, 18.68], [0.0, 0.0, 20.23], [-6.73, -1.94, 21.78], [-8.42, -0.97, 22.25], [-6.72, -1.92, 23.97], [-8.41, -0.97, 24.43], [-8.33, -2.81, 26.0], [-6.74, -1.97, 27.52], [-8.39, -0.97, 28.16], [-8.42, 0.98, 6.69], [-1.68, 4.86, 7.12], [-1.68, 2.92, 8.7], [-8.41, 0.97, 10.26], [-1.68, 4.86, 10.72], [-8.42, 0.97, 12.45], [-1.68, 4.86, 12.92], [-1.68, 2.92, 14.47], [-8.42, 0.97, 16.02], [-1.68, 4.86, 16.49], [-8.42, 0.97, 18.21], [-1.68, 4.86, 18.68], [-1.68, 2.92, 20.23], [-8.42, 0.97, 21.78], [-1.68, 4.86, 22.25], [-8.42, 0.98, 24.0], [-1.69, 4.86, 24.42], [-1.7, 2.82, 26.05], [-8.4, 0.99, 27.6], [-1.73, 4.79, 27.91], [-1.68, 6.81, 6.69], [-3.37, 7.78, 7.12], [-3.37, 5.83, 8.7], [-1.68, 6.8, 10.26], [-3.37, 7.77, 10.72], [-1.68, 6.8, 12.45], [-3.37, 7.77, 12.92], [-3.37, 5.83, 14.47], [-1.68, 6.8, 16.02], [-3.37, 7.77, 16.49], [-1.68, 6.8, 18.21], [-3.37, 7.77, 18.68], [-3.37, 5.83, 20.23], [-1.68, 6.8, 21.78], [-3.37, 7.77, 22.25], [-1.68, 6.81, 23.99], [-3.37, 7.77, 24.46], [-3.31, 5.74, 25.93], [-1.68, 6.74, 27.5], [-3.25, 7.83, 27.81], [-7.06, 5.48, 50.84], [-9.27, 5.31, 50.64], [-9.29, 1.24, 49.73], [-7.4, 4.66, 48.84], [-9.69, 4.63, 48.6], [-6.49, 6.27, 47.35], [-8.82, 6.09, 47.04], [-8.69, 2.44, 46.12], [-6.86, 5.61, 45.2], [-9.15, 5.52, 44.79], [-2.58, 5.26, 43.81], [-6.55, -1.63, 43.4], [-8.07, 3.51, 42.48], [-6.24, 6.68, 41.56], [-6.85, -2.16, 41.14], [-1.96, 6.33, 40.16], [-9.3, 1.39, 39.75], [-7.45, 4.58, 38.83], [-2.26, 5.81, 37.91], [-6.23, -1.09, 37.5], [-9.76, 4.48, 36.52], [-8.68, 2.46, 36.11], [-6.86, 5.49, 35.16], [-1.65, 6.82, 34.31], [-9.05, 1.98, 33.97], [-9.23, 5.64, 32.08], [-8.05, 3.29, 32.4], [-6.33, 6.54, 31.76], [-8.83, 4.7, 30.09], [-8.67, 2.52, 30.46], [-8.75, -1.32, 50.84], [-2.54, 1.42, 50.64], [-4.24, 6.1, 49.73], [-0.67, 0.78, 48.84], [-2.96, 0.74, 48.6], [-8.18, -0.53, 47.35], [-2.09, 2.2, 47.04], [-3.64, 7.3, 46.12], [-8.54, -1.19, 45.2], [-2.42, 1.63, 44.79], [-5.94, 7.2, 43.81], [-1.5, 3.23, 43.4], [-1.34, -0.38, 42.48], [-7.92, -0.12, 41.56], [-1.8, 2.7, 41.14], [-3.64, -0.47, 40.16], [-4.25, 6.25, 39.75], [-0.72, 0.69, 38.83], [-3.94, -1.0, 37.91], [-1.18, 3.77, 37.5], [-3.03, 0.6, 36.52], [-3.63, 7.32, 36.11], [-8.46, -1.08, 35.18], [-3.35, 0.06, 34.3], [-3.85, 6.92, 33.88], [-2.49, 1.67, 32.24], [-1.41, -0.38, 32.27], [-8.3, -0.7, 30.82], [-3.29, 1.42, 30.14], [-4.12, 6.88, 30.25], [-3.7, 3.54, 50.84], [-5.91, 3.36, 50.64], [-5.93, -0.7, 49.73], [-4.04, 2.72, 48.84], [-6.32, 2.69, 48.6], [-3.13, 4.33, 47.35], [-5.45, 4.14, 47.04], [-5.32, 0.5, 46.12], [-3.49, 3.67, 45.2], [-5.78, 3.57, 44.79], [-7.63, 0.4, 43.81], [-4.86, 5.18, 43.4], [-4.7, 1.57, 42.48], [-2.87, 4.74, 41.56], [-5.17, 4.64, 41.14], [-7.01, 1.47, 40.16], [-5.93, -0.56, 39.75], [-4.09, 2.64, 38.83], [-7.31, 0.95, 37.91], [-4.55, 5.71, 37.5], [-6.39, 2.54, 36.52], [-5.31, 0.51, 36.11], [-3.57, 3.64, 35.12], [-6.7, 2.01, 34.33], [-5.54, 0.0, 33.96], [-5.79, 3.66, 33.1], [-4.83, 1.54, 32.43], [-3.04, 4.69, 31.55], [-6.54, 2.32, 29.92], [-5.32, 0.6, 30.36]], "largest_force_eV_per_A": 0.059}, "notes_on_the_results": {"warnings": ["The joined cell has rearranged, moving an atom of Bi in Bi₂O₂Se by 1.3 Å, and another search could end elsewhere.", "The crystals have begun to react or mix, and the values include that. These atoms have lost at least half of their shortest bonds to their own crystal, and are bonded to the other: 1 Bi of Bi₂O₂Se (from O to C).", "The comparison with measurements had no search of the whole zone, and took every spin–orbit shift from r²SCAN, so it doesn't test how the edges of Bi₂O₂Se are found here."], "why_null": "Values of valence_offset_eV, conduction_offset_eV, interface_dipole_eV and alignment that aren't known to be sound are left out."}, "run_times": ["structure search with the learned potential PET-MAD and D3 (250 atoms): 877 s on 16 vCPUs (AMD EPYC).", "r²SCAN+rVV10 potentials and edges of a bulk crystal in our DFT code, 2 runs (5 atoms): 4 to 5 s each on 16 vCPUs (AMD EPYC).", "HSE06 band edges of a bulk crystal in our DFT code, 2 runs (5 atoms): 6 s each on 16 vCPUs (AMD EPYC).", "r²SCAN+rVV10 relaxation of a slab in our DFT code, 4 runs (90 to 250 atoms): 132 to 3,721 s each on 16 vCPUs (Intel Xeon).", "r²SCAN+rVV10 single point of a slab in our DFT code (250 atoms): 423 s on 60 vCPUs (Intel Xeon).", "r²SCAN+rVV10 single point of a slab in our DFT code, 2 runs (90 to 160 atoms): 153 to 384 s each on 16 vCPUs (Intel Xeon).", "HSE06 band edges of MgAl₂C₂, at listed points and over the zone, in our DFT code (5 atoms): 12 s on 16 vCPUs (Intel Xeon).", "HSE06 band edges of Bi₂O₂Se, at listed points and over the zone, in our DFT code (5 atoms): 14 s on 16 vCPUs (AMD EPYC).", "HSE06 band edges of Bi₂O₂Se over the zone, without and with spin–orbit coupling, each started from r²SCAN, in our DFT code (5 atoms): 34 s on 16 vCPUs (Intel Xeon)."]}